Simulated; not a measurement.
{"title": "F dissolved in Ni₃Al, between its sites and at its vacancies", "series": ["F in intermetallic compounds, at vacancies", "F in intermetallic compounds, between the sites", "Light impurities in Ni₃Al, at Al vacancies", "Light impurities in Ni₃Al, at Ni vacancies", "Light impurities in Ni₃Al, between the sites"], "method": "Plane-wave PAW DFT in VASP 6.6.1, in a neutral periodic cell of the ideal crystal, of fixed size, with no spin–orbit coupling. The supercells have no spin, though PBEsol tested the guest's main structures for a moment. The learned potentials PET-MAD-S 1.6 and PET-OMAD-S 1.0 proposed structures and shaped the optimiser's steps, and give none of the values. r²SCAN relaxed them with quicker settings: a coarse 2×2×2 k-mesh, a smearing of 0.2 eV, a cutoff of 400 eV, and softer PAW datasets, some with fewer semicore shells. Those also gave the guest's force constants, by central differences with the host held still. Its final energies are single points at 500 eV, with the recommended or harder datasets, on a 6×6×6 mesh in the coarse mesh's density (Harris's energy), extrapolated from a smearing of 0.1 eV to none. For those each structure was given any symmetry that it had within 0.1 Å, and stretched to those datasets' lattice, which was relaxed at 800 eV. r²SCAN+rVV10, PBEsol and RPBE gave single points at those structures on the coarse mesh, stretched to each one's own lattice (for r²SCAN+rVV10 only to first order, by the pressure), and take r²SCAN's correction for the mesh and its force constants. Each relaxed its own gases and elements.", "search": "Each potential relaxed the guest from starts all over the crystal and within 2.8 Å of each vacancy, and shook the lowest forms. Forms with a neighbour of another element in the vacancy, and the guest at that neighbour's site, were also sought. r²SCAN screened the unlike low ones by single points, and relaxed the likeliest. A lower form can be missed, and the guest meets no other defect or guest. Twenty random cases were searched again, harder and from another seed but with the same potentials. They gave no lower interstitial, and one trap that was 0.04 eV lower. ", "definitions": "A solution energy is that of putting one guest atom in the crystal, in the lowest form found, and is positive where that costs energy. It's static unless it has the zero-point energies, of the guest and the gas alone. At a vacancy the guest may take the empty site or lie beside it, and the removed atom joins its own pure element (face-centred cubic Al; face-centred cubic Ni), so those energies are lower in a crystal that is poor in that element, and the sites are not for one equilibrium. A binding energy is that gained when an interstitial guest meets a vacancy that is already there. A solubility is the guests per host atom in equilibrium with 1 bar of each named gas, for an ideal gas and guests that don't meet. Above about −2 it only says how far the guest's activity must fall for the solution to be dilute, and any compound that the guest forms with the host would cap it. Values at a temperature count the guest's own harmonic vibrations and its equivalent places, but not the host's vibrations, expansion, melting or changes of phase, which can be worth a decade or two. A relaxation volume is the defect's swelling of the crystal at a fixed shape: the rise in the cell's pressure times its volume, over the bulk modulus for an even scaling of the perfect crystal. A free crystal's can differ much where the crystal is anisotropic or its atoms shift under pressure, and a small one even in sign. The strain energy is roughly what the even swelling would release, and hasn't been taken off.", "known_errors": "We found no sound measurement for this sort of guest and host, so these values are unchecked. In tests, a still finer mesh moved solution and binding energies by up to 0.07 eV (6%) in eight cases, harder datasets at 600 eV by up to 0.04 eV (1%) in six, and a self-consistent density moved five solution energies by up to 0.03 eV (1%). Seventeen metals' vacancies were within 3% of a second program's. The fine mesh's own correction can be 0.6 eV (20 to 60%), so the other methods, which borrow it, aren't wholly independent. The cell's size wasn't tested. Relaxation volumes come from the coarse mesh, and were up to 12% off for five interstitials, and probably about 20% for copper's vacancy, though one doubtful test gave 50%.", "doubts": ["With spin, r²SCAN makes this crystal ferromagnetic. These runs leave that out."], "host": {"name": "Ni₃Al", "structure": "Cu₃Au type", "space_group": "Pm-3m (221)", "r²SCAN lattice constants, Å": [3.523, 3.523, 3.523], "r²SCAN bulk modulus, under a uniform stretch with no relaxation, GPa": 203, "supercell": "108 sites, about 11 Å or more from their images", "formation energy, eV per atom": {"r²SCAN": -0.42, "r²SCAN+rVV10": -0.41, "PBEsol": -0.45, "RPBE": -0.42}, "r²SCAN mean Bader charges, e": {"Ni": -0.68, "Al": 2.03}}, "forms": {"as an interstitial": {"solution energy, eV": {"from F₂ gas": {"static": {"r²SCAN": 0.75, "r²SCAN+rVV10": 0.73, "PBEsol": 1.04, "RPBE": 1.07}, "with zero-point energies": {"r²SCAN": 0.8, "r²SCAN+rVV10": 0.78, "PBEsol": 1.09, "RPBE": 1.12}}, "from HF, leaving H₂": {"static": {"r²SCAN": 3.57, "r²SCAN+rVV10": 3.55, "PBEsol": 3.84, "RPBE": 3.76}, "with zero-point energies": {"r²SCAN": 3.54, "r²SCAN+rVV10": 3.52, "PBEsol": 3.81, "RPBE": 3.74}}}, "agreement": "r²SCAN, r²SCAN+rVV10, PBEsol and RPBE put the static solution energy from F₂ gas from 0.73 to 1.07 eV, a spread of 45% of r²SCAN's value.", "log₁₀ of the solubility in this form": {"under F₂": {"100 °C": {"r²SCAN": -14.9, "r²SCAN+rVV10": -14.6, "PBEsol": -18.9, "RPBE": -19.3}, "400 °C": {"r²SCAN": -10.2, "r²SCAN+rVV10": -10.0, "PBEsol": -12.4, "RPBE": -12.6}, "800 °C": {"r²SCAN": -7.9, "r²SCAN+rVV10": -7.8, "PBEsol": -9.3, "RPBE": -9.5}}, "under HF and H₂": {"100 °C": {"r²SCAN": -52.3, "r²SCAN+rVV10": -52.0, "PBEsol": -56.0, "RPBE": -55.0}, "400 °C": {"r²SCAN": -31.1, "r²SCAN+rVV10": -30.9, "PBEsol": -33.1, "RPBE": -32.6}, "800 °C": {"r²SCAN": -21.2, "r²SCAN+rVV10": -21.0, "PBEsol": -22.4, "RPBE": -22.1}}}, "r²SCAN's lowest form": {"form": "The guest lies 1.44 Å from the nearest site, which is one of Al.", "guest's nearest atoms' distances, Å": {"Al": [1.75], "Ni": [1.89, 1.89, 1.89]}, "guest's Bader charge, e": -0.83, "guest's Bader volume, Å³": 7.8, "quanta of the guest's vibrations, meV": [53, 53, 58], "relaxation volume, Å³": 14.0, "strain energy of the fixed cell, eV": 0.11, "atoms around the guest (x y z from it, Å)": "Al -1.01 -1.01 1.01; Ni 1.12 -1.03 -1.12; Ni -1.03 1.12 -1.12; Ni 1.12 1.12 1.03; Ni -2.62 -0.83 -0.96; Ni -0.83 -2.62 -0.96; Ni -2.62 0.96 0.83; Ni 0.96 -2.62 0.83; Ni 0.96 -0.83 2.62; Ni -0.83 0.96 2.62; Al -0.86 -0.86 -2.74; Al 2.74 -0.86 0.86; Al -0.86 2.74 0.86; Ni 0.93 0.93 -2.72; Ni 2.72 0.93 -0.93; Ni 0.93 2.72 -0.93"}}, "at the Al vacancy": {"lone vacancy's formation energy, eV": {"r²SCAN": 3.87, "r²SCAN+rVV10": 3.95, "PBEsol": 4.01, "RPBE": 3.52}, "solution energy, with the making of the vacancy, eV": {"from F₂ gas": {"static": {"r²SCAN": 2.18, "r²SCAN+rVV10": 2.17, "PBEsol": 2.32, "RPBE": 2.15}, "with zero-point energies": {"r²SCAN": 2.19, "r²SCAN+rVV10": 2.18, "PBEsol": 2.32, "RPBE": 2.16}}, "from HF, leaving H₂": {"static": {"r²SCAN": 5.01, "r²SCAN+rVV10": 4.99, "PBEsol": 5.12, "RPBE": 4.85}, "with zero-point energies": {"r²SCAN": 4.93, "r²SCAN+rVV10": 4.92, "PBEsol": 5.04, "RPBE": 4.78}}}, "binding energy, eV": {"static": {"r²SCAN": 2.43, "r²SCAN+rVV10": 2.51, "PBEsol": 2.74, "RPBE": 2.44}, "with zero-point energies": {"r²SCAN": 2.47, "r²SCAN+rVV10": 2.55, "PBEsol": 2.78, "RPBE": 2.48}}, "agreement": "r²SCAN, r²SCAN+rVV10, PBEsol and RPBE put the static binding energy from 2.43 to 2.74 eV, a spread of 13% of r²SCAN's value.", "log₁₀ of the vacancies per host atom that would trap half of the guests": {"100 °C": {"r²SCAN": -35.4, "r²SCAN+rVV10": -36.4, "PBEsol": -39.6, "RPBE": -35.5}, "400 °C": {"r²SCAN": -20.7, "r²SCAN+rVV10": -21.3, "PBEsol": -23.0, "RPBE": -20.8}, "800 °C": {"r²SCAN": -13.9, "r²SCAN+rVV10": -14.2, "PBEsol": -15.3, "RPBE": -13.9}}, "in r²SCAN": {"form": "The guest lies 0.78 Å from the nearest site, which is one of Ni. Site with no atom of its own within 0.7 Å: Ni (0.8 Å from the guest). An atom of Ni (2.6 Å from the guest) stands on a site of Al.", "guest's nearest atoms' distances, Å": {"Al": [1.85], "Ni": [2.12, 2.15]}, "guest's Bader charge, e": -0.84, "guest's Bader volume, Å³": 9.4, "quanta of the guest's vibrations, meV": [14, 25, 41], "relaxation volume, Å³": 1.6, "strain energy of the fixed cell, eV": 0.0, "atoms around the guest (x y z from it, Å)": "Al -1.28 1.32 -0.24; Ni -1.26 -0.59 1.60; Ni 0.59 1.28 1.61; Ni -1.24 -0.56 -2.01; Ni 0.57 1.27 -2.04; Ni -1.24 -2.32 -0.22; Al 2.35 1.27 -0.22; Ni 0.53 -2.30 1.56; Ni 2.33 -0.52 1.58; Ni -2.97 -0.55 -0.22; Ni 0.52 -2.28 -1.97; Ni 0.56 3.01 -0.22; Ni 2.30 -0.51 -1.99; Al 2.28 -2.25 -0.22; Ni 0.55 -0.53 3.33"}}, "at the Ni vacancy": {"lone vacancy's formation energy, eV": {"r²SCAN": 1.69, "r²SCAN+rVV10": 1.77, "PBEsol": 1.75, "RPBE": 1.5}, "solution energy, with the making of the vacancy, eV": {"from F₂ gas": {"static": {"r²SCAN": 0.02, "r²SCAN+rVV10": 0.0, "PBEsol": 0.24, "RPBE": 0.24}, "with zero-point energies": {"r²SCAN": 0.03, "r²SCAN+rVV10": 0.01, "PBEsol": 0.25, "RPBE": 0.25}}, "from HF, leaving H₂": {"static": {"r²SCAN": 2.84, "r²SCAN+rVV10": 2.82, "PBEsol": 3.04, "RPBE": 2.93}, "with zero-point energies": {"r²SCAN": 2.77, "r²SCAN+rVV10": 2.75, "PBEsol": 2.97, "RPBE": 2.87}}}, "binding energy, eV": {"static": {"r²SCAN": 2.43, "r²SCAN+rVV10": 2.5, "PBEsol": 2.55, "RPBE": 2.33}, "with zero-point energies": {"r²SCAN": 2.47, "r²SCAN+rVV10": 2.54, "PBEsol": 2.59, "RPBE": 2.37}}, "agreement": "r²SCAN, r²SCAN+rVV10, PBEsol and RPBE put the static binding energy from 2.33 to 2.55 eV, a spread of 9% of r²SCAN's value.", "log₁₀ of the vacancies per host atom that would trap half of the guests": {"100 °C": {"r²SCAN": -34.4, "r²SCAN+rVV10": -35.4, "PBEsol": -36.0, "RPBE": -33.1}, "400 °C": {"r²SCAN": -19.7, "r²SCAN+rVV10": -20.3, "PBEsol": -20.6, "RPBE": -19.0}, "800 °C": {"r²SCAN": -12.9, "r²SCAN+rVV10": -13.3, "PBEsol": -13.5, "RPBE": -12.5}}, "in r²SCAN": {"form": "The guest lies 0.78 Å from the nearest site, which is one of Ni. Site with no atom of its own within 0.7 Å: Ni (0.8 Å from the guest).", "guest's nearest atoms' distances, Å": {"Al": [1.86], "Ni": [2.11, 2.11]}, "guest's Bader charge, e": -0.85, "guest's Bader volume, Å³": 9.4, "quanta of the guest's vibrations, meV": [21, 23, 40], "relaxation volume, Å³": 3.5, "strain energy of the fixed cell, eV": 0.01, "atoms around the guest (x y z from it, Å)": "Al -1.30 -1.30 0.30; Ni 0.57 -1.29 -1.57; Ni -1.29 0.57 -1.57; Ni 0.55 -1.27 2.09; Ni -1.27 0.55 2.09; Al 2.32 -1.27 0.28; Al -1.27 2.32 0.28; Ni 2.31 0.52 -1.53; Ni 0.52 2.31 -1.53; Ni -3.00 0.53 0.27; Ni 0.53 -3.00 0.27; Ni 2.27 0.51 2.04; Ni 0.51 2.27 2.04; Al 2.25 2.25 0.27; Ni 0.52 0.52 -3.29"}}}, "run_times": ["a perfect crystal, relaxed in r²SCAN in VASP, 4 runs (1 to 4 atoms): 50 to 210 s each on 32 vCPUs (AMD EPYC, Intel Xeon).", "a perfect crystal, relaxed in PBEsol in VASP, 3 runs (1 to 4 atoms): 27 to 46 s each on 32 vCPUs (AMD EPYC, Intel Xeon).", "a perfect crystal, relaxed in RPBE in VASP, 3 runs (1 to 4 atoms): 27 to 111 s each on 32 vCPUs (AMD EPYC, Intel Xeon).", "a perfect crystal, relaxed in r²SCAN+rVV10 in VASP, 3 runs (1 to 4 atoms): 52 to 128 s each on 32 vCPUs (AMD EPYC, Intel Xeon).", "a reference gas, relaxed in r²SCAN in VASP, with its vibrations, 3 runs (2 atoms): 197 to 355 s each on 16 vCPUs (AMD EPYC, Intel Xeon).", "a reference gas, relaxed in PBEsol in VASP, with its vibrations, 3 runs (2 atoms): 142 to 195 s each on 16 vCPUs (AMD EPYC, Intel Xeon).", "a reference gas, relaxed in RPBE in VASP, with its vibrations, 3 runs (2 atoms): 90 to 153 s each on 16 vCPUs (AMD EPYC).", "a reference gas, relaxed in r²SCAN+rVV10 in VASP, with its vibrations, 3 runs (2 atoms): 550 to 829 s each on 16 vCPUs (AMD EPYC).", "single points in r²SCAN and r²SCAN+rVV10 in VASP, with Bader charges by critic2, and r²SCAN's levels on the fine mesh, 8 runs (107 to 109 atoms): 1,655 to 7,491 s each on 32 vCPUs (AMD EPYC, Intel Xeon).", "a PBEsol single point in VASP, on the coarse mesh, 8 runs (107 to 109 atoms): 459 to 818 s each on 16 vCPUs (AMD EPYC, Intel Xeon).", "a RPBE single point in VASP, on the coarse mesh, 8 runs (107 to 109 atoms): 549 to 1,011 s each on 16 vCPUs (AMD EPYC, Intel Xeon).", "a search for forms and paths with the learned potential PET-MAD-S 1.6, which only proposes structures (109 atoms): 2,884 s on 8 vCPUs (AMD EPYC).", "a search for forms and paths with the learned potential PET-OMAD-S 1.0, which only proposes structures (109 atoms): 394 s on 8 vCPUs (AMD EPYC).", "the choice of the next runs, with any further paths from the learned potential PET-MAD-S 1.6, 7 runs: 2 to 6 s each on 4 vCPUs (AMD EPYC, Intel Xeon).", "a r²SCAN single point in VASP, to screen a proposed structure, 21 runs (107 to 109 atoms): 631 to 1,666 s each on 16 vCPUs (AMD EPYC, Intel Xeon).", "a r²SCAN relaxation in VASP, with the guest's force constants, 7 runs (108 to 109 atoms): 1,336 to 4,282 s each on 32 vCPUs (AMD EPYC, Intel Xeon).", "a r²SCAN search for a saddle in VASP, with the guest's force constants and a descent to its ends, 3 runs (109 atoms): 2,509 to 4,266 s each on 32 vCPUs (AMD EPYC, Intel Xeon).", "a r²SCAN search for a saddle in VASP, from an elastic band, with the guest's force constants and a descent to its ends (109 atoms): 6,543 s on 32 vCPUs (AMD EPYC).", "PBEsol single points in VASP, with and without spin, 4 runs (108 to 109 atoms): 1,498 to 3,697 s each on 16 vCPUs (AMD EPYC, Intel Xeon).", "a search for single sites' forms with the learned potential PET-MAD-S 1.6, which only proposes structures, 2 runs (107 atoms): 252 to 267 s each on 4 vCPUs (AMD EPYC).", "a search for single sites' forms with the learned potential PET-OMat-S 1.0, which only proposes structures, 2 runs (107 atoms): 87 to 129 s each on 4 vCPUs (AMD EPYC).", "a r²SCAN relaxation in VASP, 3 runs (107 atoms): 808 to 8,146 s each on 32 vCPUs (AMD EPYC, Intel Xeon).", "a search for the guest's forms at a vacancy with the learned potential PET-MAD-S 1.6, which only proposes structures, 4 runs (108 atoms): 163 to 490 s each on 8 vCPUs (AMD EPYC, Intel Xeon).", "a search for the guest's forms at a vacancy with the learned potential PET-OMAD-S 1.0, which only proposes structures, 2 runs (108 atoms): 72 to 488 s each on 8 vCPUs (AMD EPYC, Intel Xeon)."]}